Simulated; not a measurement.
{"formula": "Ba5Cu2In", "space_group": "I4/mcm", "property": "Bader charges", "method": {"name": "r²SCAN, with Bader's analysis of the density", "program": "our DFT code", "known_error": "In our tests on over 100 crystals, our DFT code's and VASP's mean charges of an element differed by 0.01 e in the median, and by about 0.3 e at most, in perchlorates, where our DFT code's match a calculation with all the electrons."}, "notes": ["Sites are numbered by element in the order of the structure's list, and are given only where an element's atoms differ by 0.05 e or more.", "A Bader charge is not an oxidation state: in a salt it's usually smaller, and in an alloy it also counts how the atoms share the space.", "Our own script averages the atoms' charges, and gives any maximum of the density on a bond between two like atoms of a non-metal or metalloid to those atoms.", "Electrons between the atoms, as in an electride, count as an atom's unless the density has a maximum there."], "values": {"mean_charges_e": {"Ba": 0.93, "Cu": -1.25, "In": -2.15}, "charges_of_unlike_sites_e": {"Ba1": 0.88, "Ba2": 0.94}, "mean_basin_volumes_Å3": {"Ba": 37.1, "Cu": 36.0, "In": 63.5}}, "structure": {"cell": {"a": 8.853, "c": 16.381}, "sites": [["Ba", "4c", 0, 0, 0], ["Ba", "16l", 0.1762, 0.6762, 0.1392], ["Cu", "8h", 0.402, 0.902, 0], ["In", "4a", 0, 0, 0.25]], "relaxed_in": "r²SCAN", "starting_structure": "a guess, made by putting other elements into a known structure and scaling its cell"}, "ground_state": {"method": "r²SCAN", "program": "our DFT code", "energy_above_hull_meV_per_atom": 58, "magnetic_order": "none"}, "run_times": {"this_property": ["Our DFT code, r²SCAN single point with Bader charges (16 atoms, 147 k-points): 24 s on 16 vCPUs (Intel Xeon)."]}}